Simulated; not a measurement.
{"formula": "Ra3NBr3", "space_group": "C2/m", "property": "Bader charges", "method": {"name": "r²SCAN+rVV10, with Bader's analysis of the density", "program": "our DFT code", "known_error": "In our tests on over 100 crystals, our DFT code's and VASP's mean charges of an element differed by 0.01 e in the median, and by about 0.3 e at most, in perchlorates, where our DFT code's match a calculation with all the electrons."}, "notes": ["A Bader charge is not an oxidation state: in a salt it's usually smaller, and in an alloy it also counts how the atoms share the space.", "Our own script averages the atoms' charges, and gives any maximum of the density on a bond between two like atoms of a non-metal or metalloid to those atoms.", "The values leave out spin–orbit coupling.", "The remaining notes are on the crystal's structure and ground state.", "Nearly all the compounds of Ra from which the hull is built are copies of like elements' compounds, so a missing competing phase is likelier than usual.", "The gap in r²SCAN+rVV10 is typically 20 to 30% too narrow, by our tests."], "values": {"mean_charges_e": {"Ra": 1.47, "N": -1.89, "Br": -0.84}, "mean_basin_volumes_Å3": {"Ra": 35.4, "N": 22.9, "Br": 45.0}}, "structure": {"cell": {"a": 9.293, "b": 13.995, "c": 8.358, "beta": 101.71}, "sites": [["Ra", "4i", 0.1078, 0, 0.3308], ["Ra", "8j", 0.2053, 0.3546, 0.2218], ["N", "4i", 0.1727, 0, 0.6522], ["Br", "4g", 0, 0.1632, 0], ["Br", "4h", 0, 0.2553, 0.5], ["Br", "4i", 0.3924, 0, 0.1442]], "relaxed_in": "r²SCAN+rVV10", "starting_structure": "a guess, made by putting other elements into another crystal's structure, with its cell estimated from like compounds, by learned potentials and a fit to DFT's volumes"}, "ground_state": {"method": "r²SCAN+rVV10", "program": "our DFT code", "energy_above_hull_meV_per_atom": 30, "magnetic_order": "none"}, "run_times": {"this_property": ["Our DFT code, r²SCAN+rVV10 single point with Bader charges (14 atoms, 80 k-points): 27 s on 16 vCPUs (Intel Xeon)."]}}